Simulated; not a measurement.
{"formula": "FrMg4Sb3", "space_group": "P4/mmm", "property": "Bader charges", "method": {"name": "r²SCAN+rVV10, with Bader's analysis of the density", "program": "our DFT code", "known_error": "In our tests on over 100 crystals, our DFT code's and VASP's mean charges of an element differed by 0.01 e in the median, and by about 0.3 e at most, in perchlorates, where our DFT code's match a calculation with all the electrons."}, "notes": ["Sites are numbered by element in the order of the structure's list, and are given only where an element's atoms differ by 0.05 e or more.", "A Bader charge is not an oxidation state: in a salt it's usually smaller, and in an alloy it also counts how the atoms share the space.", "Our own script averages the atoms' charges, and gives any maximum of the density on a bond between two like atoms of a non-metal or metalloid to those atoms.", "The values leave out spin–orbit coupling.", "The remaining notes are on the crystal's structure and ground state.", "Nearly all the compounds of Fr from which the hull is built are copies of like elements' compounds, so a missing competing phase is likelier than usual.", "The gap in r²SCAN+rVV10 is typically 20 to 30% too narrow, by our tests.", "With spin–orbit coupling a gap in r²SCAN+rVV10 is usually too narrow, so it needn't be nearer the real one than the gap without."], "structure": {"cell": {"a": 4.725, "c": 11.499}, "sites": [["Fr", "1a", 0, 0, 0], ["Mg", "4i", 0, 0.5, 0.3421], ["Sb", "1b", 0, 0, 0.5], ["Sb", "2h", 0.5, 0.5, 0.2094]], "relaxed_in": "r²SCAN+rVV10", "starting_structure": "a guess, made by putting other elements into another crystal's structure, with its cell estimated from like compounds, by learned potentials and a fit to DFT's volumes"}, "values": {"mean_charges_e": {"Fr": 0.76, "Mg": 1.54, "Sb": -2.31}, "charges_of_unlike_sites_e": {"Sb1": -2.52, "Sb2": -2.2}, "mean_basin_volumes_Å3": {"Fr": 45.6, "Mg": 7.9, "Sb": 59.9}}, "ground_state": {"method": "r²SCAN+rVV10", "program": "our DFT code", "energy_above_hull_meV_per_atom": 0, "magnetic_order": "none"}, "run_times": {"this_property": ["Our DFT code, r²SCAN+rVV10 single point with Bader charges (8 atoms, 144 k-points): 27 s on 4 vCPUs (Intel Xeon)."]}}